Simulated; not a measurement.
{"formula": "FrK2CoO2", "space_group": "I4/mmm", "property": "magnetic ordering temperature, exchange couplings and magnons", "method": {"name": "r²SCAN fit to collinear orders' energies, with a classical Monte Carlo", "program": "The DFT code and UppASD 6.0.2", "known_error": "On insulators in our tests, it came within a quarter of the measured ordering temperature for 8 of 17, and was mostly too high."}, "notes": ["These values belong to the calculated collinear order, which may well not be the real one, and another order would have others.", "The couplings are from the energies of collinear orders, with the relaxed crystal held. 12 runs were made, in cells of up to 24 atoms. The k-meshes have 24 to 50 points.", "The Curie–Weiss temperature is much rougher than an ordering temperature, and can have the wrong sign where couplings compete.", "A coupling's neighbours are the number of such pairs that an atom of its first site has, on average.", "With the same couplings, quantum spins S would have mean-field and Curie–Weiss temperatures (S + 1)/S times as large as these classical ones.", "The values leave out spin–orbit coupling.", "The remaining notes are on the crystal's structure and ground state.", "Nearly all the compounds of Fr from which the hull is built are copies of like elements' compounds, so a missing competing phase is likelier than usual.", "r²SCAN can choose the wrong magnetic order, or give one to a crystal that really has none."], "caution": "Some of these results are doubtful; see the notes after them.", "structure": {"cell": {"a": 5.252, "c": 9.967}, "sites": [["Fr", "2a", 0, 0, 0], ["K", "4d", 0, 0.5, 0.25], ["Co", "2b", 0, 0, 0.5], ["O", "4e", 0, 0, 0.3249]], "relaxed_in": "r²SCAN", "starting_structure": "a guess, made by putting other elements into another crystal's structure, with its cell estimated from like compounds, by learned potentials and a fit to DFT's volumes"}, "values": {"neel_temperature_K": 2.1, "mean_field_temperature_K": 8.6, "curie_weiss_temperature_K": -28, "model_keeps_the_order": null, "magnon_bandwidth_meV": null, "mean_spins_with_what_they_induce_μB": {"Co": 2.0}, "chief_couplings": [{"pair": "Co–Co", "distance_Å": 5.25, "neighbours": 4, "spins": "half opposed", "J_meV": -1.05}, {"pair": "Co–Co", "distance_Å": 6.22, "neighbours": 8, "spins": "half opposed", "J_meV": -0.1}, {"pair": "Co–Co", "distance_Å": 7.43, "neighbours": 4, "spins": "opposed", "J_meV": -0.56}]}, "ground_state": {"method": "r²SCAN", "program": "dft", "energy_above_hull_meV_per_atom": 0, "magnetic_order": "antiferromagnetic"}, "notes_on_the_results": {"notes": ["They are fitted to E = −Σ J e·e over pairs of unit vectors, so a positive J favours parallel spins. There are 3 couplings, out to 7.4 Å, which take in those of longer bonds. The fit misses the energies by 0.02 meV per spin, where those energies span 4.7 meV per spin.", "All of one atom's couplings add up to: Co +2.24 meV. In such a sum each counts as positive where it favours this order. In the model, parallel spins lie 4.7 meV per spin above this order, with the structure held.", "Cooled in UppASD, the model ends in a spiral or canted state, 0.01 meV per spin below this order. That gain is 0.7% of the cooled state's energy. In that state the Co–Co pairs at 6.22 Å that are parallel in this order have a mean cosine of 0.00, and the Co–Co pairs at 6.22 Å that are opposed in this order have a mean cosine of −0.06. The gain is under twice what the fit misses its own energies by, so it doesn't show which state is really lower.", "In a classical Monte Carlo (UppASD) the cooled state orders at 2.1 K, against 8.6 K in mean field. That state isn't the collinear order that was calculated, but is nearly level with it and has no net moment either, so its temperatures are taken for the crystal's. In one direction its order has next to no stiffness, since its layers or chains are hardly coupled or since couplings cancel, and a lone layer or chain of such spins never quite orders. So the Monte Carlo's figure is only an estimate: the temperature at which the order spreads across the finite sample that was simulated, or across one of its layers. Whether and where the real crystal orders would depend on its anisotropy and on quantum fluctuations, which are left out. Couplings that oppose this order cancel 53% of those that favour it. The Monte Carlo's figure is sensitive to errors in that share.", "The remaining notes are on the crystal's structure and ground state.", "In rougher runs, whose k-points may differ, another magnetic order lies only 0.2 meV per Co above the one that is given, and has a gap in r²SCAN that is about 0.3 eV wider.", "Without a U, the gap in r²SCAN of a compound with moments on an open d shell can be several times too narrow."]}, "run_times": {"this_property": ["r²SCAN single point, 8 runs (spin-polarised): from 14 s (12 atoms, 36 k-points) to 68 s (24 atoms, 3×3×3 k-mesh) on 4 vCPUs, summing to 4.2 min.", "r²SCAN single point, 4 runs (24 atoms, spin-polarised): from 41 s (25 k-points) to 60 s (24 k-points) on 16 vCPUs (Intel Xeon), summing to 3.5 min.", "UppASD, classical Heisenberg Monte Carlo temperature scan with the model's ground state and spin waves (2 spins and 16 couplings per cell, supercells of some thousands of spins): 27 s on 16 vCPUs (Intel Xeon).", "Together these used 80 vCPU-minutes."]}}